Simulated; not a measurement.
{"material": "Im-3 IrSb₃(110) on Pm-3m RbCaF₃(110)", "family": "junctions of semiconductors and insulators", "design": {"substrate": "RbCaF3", "film": "IrSb3", "fit": 1}, "method": "One abrupt interface between two stoichiometric slabs in vacuum, at 0 K, with the film strained to the substrate. Indices are on the axes of each space group's standard setting. Each crystal was relaxed beforehand in r²SCAN+rVV10 in VASP. The learned potential PET-MAD ranked its faces and endings, and with D3 chose the arrangement, and but for magnetic metals and some other magnets set the film's thinning and inner displacements and each slab's far face, which DFT holds as they are. r²SCAN+rVV10 in our DFT code (PAW, 480 eV, dipole correction) relaxed up to 6 Å on each side of the interface, and the same atoms of each slab alone, for up to three pairs of endings. The values are those of the pair with the highest work of separation less the cost of its two cuts, which is the potential's less what the bare slabs gain in DFT. A further search with PET-MAD and D3 then tried IrSb₃(110) with further neutral cuts. Its best pair of endings was relaxed in the same way, with its next if that was within 0.5 J/m², unless the potential put them over 1.5 J/m² behind the first search's best. They're ranked against single points of the first search's leading pair on that build, whose relaxed bare substrate they use where they share it. In that ranking the cuts' costs are from the bare slabs' DFT energies. Any lead of under 0.4 J/m² then counts as a tie, as does one against a further pair that rests on the cost of a slab whose two faces are unlike. Band edges are those of the unstrained bulk crystals in HSE06, plus any spin–orbit shift, lined up by the atoms' potentials in each slab's middle, and followed to the interface along any field there. The spin–orbit shifts of RbCaF₃ and IrSb₃ are from r²SCAN in VASP.", "check_against_measurements": {"summary": "The valence offsets were compared with published measurements on 103 pairs, whatever face was measured, and the conduction offsets on 40, many of them derived from measured gaps. They were 0.91 and 0.93 eV off (root mean square). Half of the valence offsets were within 0.38 eV, but 19 missed by over 1 eV, and the worst by 3.9 eV. Sorted afterwards, those with a face that is said to be made neutral by a partly filled plane, or with a warning of a field, did no better than predicting no change, and those with a gap of over 6 eV were about 1.2 eV off. The work and the dipole are unchecked. About a fifth of the library was added after this comparison: most of its magnets, ordered alloys and semimetals, every crystal of over 24 atoms, and those with Pr, Nd or a noble gas.", "properties": {"valence offset": {"bar": "missed, with a mean error in a change of 0.92 eV, against a bar of 0.35 and 1.76 for predicting no change", "least_change_taken_as_resolved": "0.95 eV"}, "conduction offset": {"bar": "missed, with a mean error in a change of 0.70 eV, against a bar of 0.35 and 1.42 for predicting no change", "least_change_taken_as_resolved": "0.95 eV"}}}, "warnings": ["Nothing tests how far the two crystals would react in time, or whether this interface could be grown. Other faces, endings or oxygen contents can give very different values."], "caution": "Some of these results are doubtful; see the notes after them.", "substrate": {"formula": "RbCaF3", "space_group": "Pm-3m", "lattice_lengths_A": [4.438, 4.438, 4.438], "face": "(110)", "cells_in_the_ending": 1, "outer_planes_before_relaxing": "F, RbCaF at 1.6 Å (the cut goes through a plane of F₂, and leaves it partly filled, with F)", "on_the_relaxed_bare_face": "each element's outermost atom lies at a depth of 0.0 Å for F, 1.0 Å for Ca and 1.1 Å for Rb", "hse06_gap_eV": 8.72, "r2scan_rvv10_gap_without_spin_orbit_coupling_eV": 7.38, "spin_orbit_coupling_included": true, "bare_ionisation_energy_eV": 9.51, "bare_electron_affinity_eV": 0.8}, "film": {"formula": "IrSb3", "space_group": "Im-3", "lattice_lengths_A": [9.291, 9.291, 9.291], "face": "(110)", "cells_in_the_ending": 1, "outer_planes_before_relaxing": "Sb₂, Ir₂Sb₂ at 1.1 Å, Sb₂ at 2.1 Å", "on_the_relaxed_bare_face": "each element's outermost atom lies at a depth of 0.0 Å for Sb and 1.3 Å for Ir", "note": "The lattice lengths are the unstrained crystal's, and the bare levels the strained film's.", "hse06_gap_eV": 0.7, "r2scan_rvv10_gap_without_spin_orbit_coupling_eV": 0.43, "spin_orbit_coupling_included": true, "bare_ionisation_energy_eV": 4.72, "bare_electron_affinity_eV": 4.03}, "fit": "1 cell of IrSb₃(110) on 2 of RbCaF₃(110), with [1-1-1] along [1-11], in 55.7 Å² and 124 atoms; the film is strained by −4.5% and −4.5% in the plane and +3.9% along its normal", "values": {"valence_offset_eV": 5.78, "conduction_offset_eV": -2.25, "work_of_separation_J_per_m2": null, "shortest_distance_across_A": 2.28, "interface_dipole_eV": null, "alignment": "straddling (type I), with the lower conduction edge in IrSb₃ and the higher valence edge in IrSb₃"}, "standard_errors": {"work_of_separation_J_per_m2": null, "valence_offset_eV": 0.07, "conduction_offset_eV": 0.07, "interface_dipole_eV": null, "shortest_distance_across_A": 0.09}, "definitions": {"valence_offset_eV": "The film's valence edge less the substrate's.", "conduction_offset_eV": "The film's conduction edge less the substrate's.", "work_of_separation_J_per_m2": "The energy to part the interface into two relaxed slabs, with the film still strained.", "shortest_distance_across_A": "The shortest distance between an atom of the substrate and one of the film.", "interface_dipole_eV": "How far joining raises the film's levels against the substrate's, from where a common vacuum level puts them.", "standard_errors": "Rough allowances for tied endings, a field in a slab, charge in r²SCAN's bands or a semimetal's gap on the k-mesh. They aren't statistical, and leave out the method's own error."}, "search": ["RbCaF₃ ends, before relaxing and in one cell of its face, in F, RbCaF at 1.6 Å (the cut goes through a plane of F₂, and leaves it partly filled, with F)", "IrSb₃ ends, before relaxing and in one cell of its face, in Sb₂, Ir₂Sb₂ at 1.1 Å, Sb₂ at 2.1 Å"], "other_endings": null, "bonding": "shortest distance across 2.28 Å (Ir–F, the film's atom first); contacts within 1.17 times their covalent radii and 0.7 Å of both atoms' shortest: Ir–F 3.6 per nm² at 2.28 Å, Sb–Ca 3.6 per nm² at 3.22 Å, Sb–Rb 5.4 per nm² at 3.59–3.84 Å", "structure": {"cell_A": [[4.438, 6.276, 0.0], [-4.438, 6.276, 0.0], [0.0, 0.0, 60.48]], "symbols": "F Rb Ca F F F Rb Ca F F F Rb Ca F F F Rb Ca F F F Rb Ca F F F Rb Ca F F F Rb Ca F F F Rb Ca F F F Rb Ca F F F Rb Ca F F F Rb Ca F F F Rb Ca F F Sb Sb Sb Ir Ir Sb Sb Sb Sb Sb Sb Ir Ir Sb Sb Sb Sb Sb Sb Ir Ir Sb Sb Sb Sb Sb Sb Ir Ir Sb Sb Sb Sb Sb Sb Ir Ir Sb Sb Sb Sb Sb Sb Ir Ir Sb Sb Sb Sb Sb Sb Ir Ir Sb Sb Sb Sb Sb Sb Ir Ir Sb Sb Sb", "substrate_atoms": 60, "positions_from_the_learned_potential_A": [[-2.22, 8.25, 7.55], [0.0, 3.1, 8.66], [-2.21, 6.37, 8.58], [0.0, 12.27, 8.45], [2.22, 4.56, 9.94], [-2.22, 7.57, 10.39], [0.0, 12.52, 11.77], [-2.22, 9.4, 11.68], [0.0, 3.17, 11.7], [-2.22, 7.84, 13.27], [2.22, 4.71, 13.27], [-0.0, 3.14, 14.84], [-2.22, 6.28, 14.84], [-0.0, 0.0, 14.84], [2.22, 4.71, 16.41], [-2.22, 7.84, 16.41], [-0.0, 0.0, 17.98], [2.22, 3.14, 17.98], [-0.0, 3.14, 17.98], [-2.22, 7.84, 19.54], [2.22, 4.71, 19.54], [0.01, 3.12, 21.04], [-2.22, 6.27, 21.1], [0.01, 12.53, 21.15], [2.13, 4.6, 22.6], [-2.24, 7.64, 22.88], [0.0, 12.43, 24.15], [-2.19, 9.41, 24.24], [0.01, 3.09, 24.1], [2.52, 4.77, 25.73], [2.22, 8.25, 7.55], [0.0, 9.38, 8.66], [2.22, 6.37, 8.58], [0.0, 6.0, 8.45], [-2.22, 4.56, 9.94], [2.21, 7.57, 10.39], [0.0, 6.25, 11.77], [2.22, 9.4, 11.68], [0.0, 9.45, 11.7], [2.22, 7.84, 13.27], [-2.22, 4.71, 13.27], [0.0, 9.41, 14.84], [2.22, 6.28, 14.84], [-0.0, 6.28, 14.84], [-2.22, 4.71, 16.41], [2.22, 7.84, 16.41], [-0.0, 6.28, 17.98], [2.22, 9.41, 17.98], [0.0, 9.41, 17.98], [2.22, 7.84, 19.54], [-2.22, 4.71, 19.54], [0.01, 9.41, 21.02], [2.23, 6.27, 21.1], [0.0, 6.33, 21.1], [-2.12, 4.6, 22.59], [2.24, 7.64, 22.87], [0.0, 6.01, 23.95], [2.2, 9.41, 24.23], [0.01, 9.44, 23.86], [-2.5, 4.77, 25.73], [0.01, 2.07, 52.93], [-2.94, 4.36, 52.86], [2.95, 4.37, 52.86], [2.34, 8.5, 51.56], [-2.32, 8.5, 51.56], [3.01, 6.15, 50.62], [-2.98, 6.15, 50.62], [0.01, 8.47, 50.49], [-1.38, 3.11, 49.33], [1.4, 3.11, 49.32], [0.01, 6.58, 48.36], [-2.2, 5.29, 48.24], [2.22, 5.29, 48.24], [0.01, 10.32, 48.2], [-3.05, 7.45, 47.13], [3.07, 7.46, 47.14], [0.01, 8.45, 46.12], [1.45, 4.37, 45.92], [-1.44, 4.37, 45.92], [-2.21, 8.42, 44.84], [2.23, 8.42, 44.84], [-1.43, 6.2, 43.75], [1.47, 6.19, 43.76], [0.01, 2.11, 43.56], [-1.37, 9.39, 42.54], [1.4, 9.38, 42.54], [0.01, 0.25, 41.48], [2.23, 5.28, 41.43], [-2.21, 5.28, 41.43], [0.01, 4.04, 41.37], [1.39, 7.45, 40.31], [-1.37, 7.46, 40.31], [0.01, 2.17, 39.29], [-2.98, 4.37, 39.1], [3.0, 4.37, 39.09], [2.23, 8.42, 38.01], [-2.21, 8.42, 38.01], [3.01, 6.2, 36.93], [-2.97, 6.19, 36.93], [0.01, 8.39, 36.73], [-1.37, 3.12, 35.72], [1.4, 3.11, 35.71], [0.01, 6.52, 34.66], [-2.21, 5.28, 34.6], [2.23, 5.28, 34.6], [0.01, 10.32, 34.54], [-3.05, 7.45, 33.48], [3.07, 7.46, 33.48], [0.01, 8.45, 32.47], [1.45, 4.37, 32.27], [-1.44, 4.37, 32.26], [-2.2, 8.42, 31.2], [2.22, 8.42, 31.2], [-1.42, 6.2, 30.1], [1.45, 6.2, 30.1], [0.01, 2.11, 29.93], [-1.38, 9.45, 28.95], [1.4, 9.45, 28.94], [0.01, 0.22, 27.94], [2.15, 5.34, 27.84], [-2.13, 5.34, 27.83], [0.01, 3.82, 27.6], [1.44, 7.63, 26.8], [-1.41, 7.63, 26.8]], "relaxed_positions_A": [[-2.22, 8.25, 7.55], [0.0, 3.1, 8.66], [-2.21, 6.37, 8.58], [0.0, 12.27, 8.45], [2.22, 4.56, 9.94], [-2.22, 7.57, 10.39], [0.0, 12.52, 11.77], [-2.22, 9.4, 11.68], [0.0, 3.17, 11.7], [-2.22, 7.84, 13.27], [2.22, 4.71, 13.27], [0.0, 3.14, 14.84], [-2.22, 6.28, 14.84], [0.0, 0.0, 14.84], [2.22, 4.71, 16.41], [-2.22, 7.84, 16.41], [0.0, 0.0, 17.98], [2.22, 3.14, 17.98], [0.0, 3.14, 17.98], [-2.22, 7.84, 19.54], [2.22, 4.71, 19.54], [0.0, 3.11, 21.09], [-2.22, 6.27, 21.11], [0.0, 12.54, 21.09], [2.13, 4.59, 22.56], [-2.22, 7.66, 22.84], [0.0, 12.43, 24.16], [-2.19, 9.41, 24.23], [0.0, 3.09, 24.03], [2.47, 4.79, 25.69], [2.22, 8.25, 7.55], [0.0, 9.38, 8.66], [2.22, 6.37, 8.58], [0.0, 6.0, 8.45], [-2.22, 4.56, 9.94], [2.21, 7.57, 10.39], [0.0, 6.25, 11.77], [2.22, 9.4, 11.68], [0.0, 9.45, 11.7], [2.22, 7.84, 13.27], [-2.22, 4.71, 13.27], [0.0, 9.41, 14.84], [2.22, 6.28, 14.84], [0.0, 6.28, 14.84], [-2.22, 4.71, 16.41], [2.22, 7.84, 16.41], [0.0, 6.28, 17.98], [2.22, 9.41, 17.98], [0.0, 9.41, 17.98], [2.22, 7.84, 19.54], [-2.22, 4.71, 19.54], [0.01, 9.42, 21.04], [2.22, 6.27, 21.11], [0.0, 6.31, 21.05], [-2.12, 4.59, 22.56], [2.23, 7.66, 22.84], [0.0, 6.0, 23.95], [2.2, 9.41, 24.23], [0.0, 9.46, 23.83], [-2.46, 4.79, 25.69], [0.01, 2.08, 52.97], [-2.94, 4.37, 52.9], [2.95, 4.38, 52.9], [2.34, 8.51, 51.6], [-2.32, 8.52, 51.6], [3.0, 6.16, 50.66], [-2.98, 6.16, 50.66], [0.01, 8.48, 50.53], [-1.38, 3.12, 49.36], [1.4, 3.12, 49.36], [0.01, 6.59, 48.4], [-2.2, 5.3, 48.28], [2.22, 5.3, 48.28], [0.01, 10.33, 48.24], [-3.05, 7.46, 47.17], [3.07, 7.47, 47.18], [0.01, 8.46, 46.16], [1.45, 4.38, 45.96], [-1.44, 4.38, 45.96], [-2.21, 8.43, 44.88], [2.23, 8.43, 44.88], [-1.43, 6.21, 43.79], [1.47, 6.2, 43.8], [0.01, 2.12, 43.6], [-1.37, 9.4, 42.58], [1.39, 9.4, 42.58], [0.01, 0.26, 41.52], [2.23, 5.29, 41.47], [-2.21, 5.29, 41.46], [0.01, 4.05, 41.41], [1.39, 7.46, 40.34], [-1.37, 7.47, 40.35], [0.01, 2.19, 39.33], [-2.99, 4.38, 39.14], [2.99, 4.38, 39.13], [2.23, 8.43, 38.05], [-2.21, 8.43, 38.05], [3.01, 6.21, 36.97], [-2.97, 6.2, 36.97], [0.01, 8.4, 36.77], [-1.37, 3.13, 35.76], [1.39, 3.12, 35.75], [0.01, 6.53, 34.7], [-2.21, 5.29, 34.64], [2.23, 5.29, 34.64], [0.01, 10.33, 34.58], [-3.05, 7.46, 33.52], [3.07, 7.47, 33.52], [0.01, 8.46, 32.51], [1.45, 4.38, 32.31], [-1.44, 4.38, 32.3], [-2.2, 8.43, 31.24], [2.22, 8.43, 31.24], [-1.42, 6.22, 30.13], [1.44, 6.21, 30.14], [0.01, 2.11, 29.98], [-1.38, 9.46, 28.97], [1.4, 9.46, 28.97], [0.01, 0.17, 27.99], [2.17, 5.35, 27.87], [-2.15, 5.35, 27.87], [0.01, 3.88, 27.69], [1.45, 7.63, 26.8], [-1.44, 7.64, 26.81]], "largest_force_eV_per_A": 0.013}, "notes_on_the_results": {"warnings": ["RbCaF₃'s bare levels, and so the dipole, are those of its partly filled plane, and may be far from a real surface's. So may the line-up, where the crystals hardly bond.", "Alone, the slab of IrSb₃ has states deep in its gap, as a face that isn't fully reconstructed does. Its bare levels, the dipole and the work may therefore be far from a real surface's, and so may the line-up where the crystals hardly bond.", "The joined cell has next to no gap in r²SCAN, so the offsets depend on how the states there are filled.", "Another arrangement ties with the reported one, so its values could have come first.", "The comparison with measurements was made on an earlier build than this pair's runs, and wasn't repeated on theirs."], "why_null": "Values of work_of_separation_J_per_m2, other_endings and interface_dipole_eV that aren't known to be sound are left out."}, "run_times": ["structure search with the learned potential PET-MAD and D3 (124 atoms): 285 s on 16 vCPUs (AMD EPYC).", "r²SCAN+rVV10 potentials and edges of a bulk crystal in our DFT code, 2 runs (5 to 16 atoms): 3 to 8 s each on 16 vCPUs (AMD EPYC).", "HSE06 band edges of a bulk crystal in our DFT code, 2 runs (5 to 16 atoms): 7 to 13 s each on 16 vCPUs (AMD EPYC, Intel Xeon).", "r²SCAN+rVV10 relaxation of a slab in our DFT code, 3 runs (60 to 124 atoms): 57 to 471 s each on 16 vCPUs (AMD EPYC, Intel Xeon).", "r²SCAN+rVV10 single point of a slab in our DFT code, 3 runs (60 to 124 atoms): 51 to 285 s each on 16 vCPUs (AMD EPYC, Intel Xeon).", "structure search with the learned potential PET-MAD and D3 (124 atoms): 234 s on 16 vCPUs (AMD EPYC).", "r²SCAN+rVV10 single point of a slab in our DFT code, 6 runs (64 to 124 atoms): 65 to 348 s each on 16 vCPUs (AMD EPYC, Intel Xeon).", "r²SCAN+rVV10 single point of a slab in our DFT code (60 atoms): 57 s on 8 vCPUs (AMD EPYC).", "potentials and band edges of a bulk crystal in our DFT code, in r²SCAN+rVV10, 2 runs (5 to 16 atoms): 6 to 7 s each on 16 vCPUs (Intel Xeon).", "r²SCAN+rVV10 relaxation of a slab in our DFT code, 2 runs (124 atoms): 226 to 433 s each on 16 vCPUs (AMD EPYC, Intel Xeon).", "r²SCAN+rVV10 relaxation of a slab in our DFT code, 2 runs (64 atoms): 137 to 139 s each on 8 vCPUs (AMD EPYC).", "energies of bare slabs, with their faces cut and relaxed, in the learned potential PET-MAD with D3, 2 runs (64 atoms): 35 to 36 s each on 4 vCPUs (Intel Xeon).", "HSE06 band edges of RbCaF₃, at listed points and over the zone, in our DFT code (5 atoms): 22 s on 16 vCPUs (Intel Xeon).", "HSE06 band edges of IrSb₃, at listed points and over the zone, in our DFT code (16 atoms): 13 s on 16 vCPUs (AMD EPYC)."]}